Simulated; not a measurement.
{"formula": "HfNiIr", "space_group": "P6_3/mmc", "property": "orbital make-up of the electronic states", "method": {"name": "r²SCAN, with Löwdin's projections of the states", "program": "our DFT code", "known_error": "In our tests on 61 crystals, our DFT code and VASP agreed within 0.05 eV on a centre and 1 point on a share nine times in ten, but another choice of orbitals often changes a share by 10 to 60% of itself, and typically moves a centre by 0.1 eV, or by 0.3 for an early metal's d and 0.7 for a metal's p."}, "notes": ["Our DFT code projects the states on free atoms' orbitals, made orthogonal by Löwdin's method, and our own script averages over energy, so counts and shares are approximate.", "A shell's centre is the mean energy of the middle 80% of its filled states, over all its element's atoms, and its marks are the means around their 10% and 90% points. Its count includes its share of the bonds, so a formally empty shell has one too.", "Energies are from the Fermi level, and states are counted down to −12 eV, or −17 for Hf 5d. A shell may have gaps between its marks, so its centre is a mean and needn't be a level. Weight in a distant band can pull a mark far out, and the centre too.", "Densities of states are of both spins, and are converged to about 5%, except beside narrow peaks and in dips. Those at the Fermi level are averaged over about 0.1 eV, so beside a steep edge they take in its tail.", "The rest of the states lies in shells that aren't named, such as most elements' outer s, or in no orbital, as between the atoms. Most metals' empty p shells aren't projected on, so their neighbours' counts and shares take in part of that weight.", "These states are calculated without spin–orbit coupling, which would split Hf 5d and Ir 5d."], "values": {"filled_shells": {"Hf 5d": {"electrons_per_atom": 3.1, "centre_eV": -3.2, "lower_mark_eV": -5.4, "upper_mark_eV": -0.9}, "Ni 3d": {"electrons_per_atom": 8.8, "centre_eV": -2.01, "lower_mark_eV": -3.7, "upper_mark_eV": -1.0}, "Ir 5d": {"electrons_per_atom": 8.0, "centre_eV": -3.16, "lower_mark_eV": -5.1, "upper_mark_eV": -1.0}}, "states_at_the_fermi_level_per_eV_per_atom": 0.54, "mean_states_per_eV_per_atom_in_ranges_from_the_fermi_level": {"−1.5 to 0 eV": 1.05, "−0.3 to 0 eV": 0.67, "0 to 0.3 eV": 0.43, "0 to 1.5 eV": 0.4}, "shares_at_the_fermi_level_percent": {"Ir 5d": 34, "Ni 3d": 32, "Hf 5d": 18, "the rest": 15}, "states_at_the_fermi_level_per_eV_per_atom_of_its_element": {"Hf 5d": 0.3, "Ni 3d": 0.52, "Ir 5d": 0.55}}, "structure": {"cell": {"a": 4.329, "c": 5.434}, "sites": [["Hf", "2c", "1/3", "2/3", 0.25], ["Ni", "2d", "1/3", "2/3", 0.75], ["Ir", "2a", 0, 0, 0]], "relaxed_in": "r²SCAN", "starting_structure": "a guess, made by putting other elements into another crystal's structure, and relaxing or resizing it with learned potentials"}, "ground_state": {"method": "r²SCAN", "program": "our DFT code", "energy_above_hull_meV_per_atom": 2, "magnetic_order": "none"}, "notes_on_the_results": {"notes": ["Within 1.5 eV of the Fermi level the density of states, per eV and atom and averaged over about 0.1 eV, is highest (2.61) at the lower end of that range. Within 1.5 eV of the Fermi level it is lowest (0.25) at +0.75 eV."]}, "run_times": {"this_property": ["Our DFT code, r²SCAN single point with density of states (6 atoms, 700 k-points, 3,888-point k-mesh for the density of states): 40 s on 4 vCPUs (AMD EPYC)."]}}